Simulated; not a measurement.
{"formula": "Fr4AuBr3", "space_group": "Cmmm", "property": "relaxed structure and formation energy", "method": {"name": "r²SCAN+rVV10", "program": "our DFT code", "known_error": "On compounds with a large volume per atom in our tests, it missed measured formation enthalpies by 0.06 eV per atom and volumes by 1.7% on average."}, "notes": ["A learned potential took the relaxation's first steps, and DFT finished it. No distortion of lower symmetry was looked for, except any that an order of spins or orbitals brings, so the crystal may be unstable against one.", "The values with spin–orbit coupling rest on a further run, with no atom moved. All the others leave it out. In our tests on six compounds, our DFT code and VASP differed by 0.01 eV per atom on average in the coupling's effect on the formation energy.", "The hull is built from a list of measured and predicted phases of these elements, in the same method. Most of those were relaxed by a learned potential and then loosely by DFT, which in a few left the potential's cell as it was.", "A label such as Fr1 counts that element's sites, in the structure's order.", "The formation energy is relative to bcc Fr (a calculated form, as the solid has never been made), fcc Au and solid Br₂.", "Our list of phases has no other structure of this formula, so none was compared.", "Nearly all the compounds of Fr from which the hull is built are copies of like elements' compounds, so a missing competing phase is likelier than usual.", "Francium has no stable isotope, so this crystal is radioactive.", "In our tests on compounds of Rh, Ir, Pd, Pt or Au with oxygen or a halogen, the gap in r²SCAN+rVV10 was typically 30 to 50% narrower than HSE06's, which may itself be too wide."], "values": {"formation_energy_eV_per_atom": -1.494, "energy_above_hull_meV_per_atom": 70, "band_gap_eV": 3.35, "gap_is_direct": false, "least_direct_gap_eV": 3.52, "density_g_per_cm3": 5.59, "volume_Å3_per_atom": 49.33, "magnetic_order": "none", "formation_energy_with_spin_orbit_eV_per_atom": -1.481, "band_gap_with_spin_orbit_eV": 3.27, "least_direct_gap_with_spin_orbit_eV": 3.43, "dimensions_of_bonding": 3, "is_polar": false, "nearest_neighbours_Å": {"Fr–Au": 3.64, "Fr–Br": 3.67}, "neighbours": {"Fr1": "2 Au at 3.65 Å and 4 Br (2 at 3.67 and 2 at 3.68 Å)", "Fr2": "1 Au at 3.64 Å and 5 Br (4 at 3.67 and 1 at 3.69 Å)", "Au": "6 Fr (2 at 3.64 and 4 at 3.65 Å) [octahedron]", "Br1": "6 Fr (4 at 3.68 and 2 at 3.69 Å)", "Br2": "6 Fr at 3.67 Å"}, "lowest_mixture_of_other_formulas": [{"formula": "FrBr", "space_group": "Pm-3m", "share_of_atoms": 0.75, "formation_energy_eV_per_atom": -1.992, "structure_is_by_analogy": true}, {"formula": "FrAu", "space_group": "Cmcm", "share_of_atoms": 0.25, "formation_energy_eV_per_atom": -0.277, "structure_is_by_analogy": true}], "energy_above_that_mixture_meV_per_atom": 70}, "structure": {"cell": {"a": 10.393, "b": 14.666, "c": 5.178}, "sites": [["Fr", "4g", 0.2521, 0, 0], ["Fr", "4j", 0, 0.2516, 0.5], ["Au", "2c", 0.5, 0, 0.5], ["Br", "2d", 0, 0, 0.5], ["Br", "4e", 0.25, 0.25, 0]], "relaxed_in": "r²SCAN+rVV10", "before_relaxation": {"source": "a guess, made by putting other elements into another crystal's structure, with its cell estimated from like compounds, by learned potentials and a fit to DFT's volumes", "space_group": "Cmmm", "cell": {"a": 10.506, "b": 14.851, "c": 5.241}, "sites": [["Fr", "4g", 0.2532, 0, 0], ["Fr", "4j", 0, 0.2514, 0.5], ["Au", "2c", 0.5, 0, 0.5], ["Br", "2d", 0, 0, 0.5], ["Br", "4e", 0.25, 0.25, 0]]}}, "notes_on_the_results": {"notes": ["The relaxed crystal is itself among the listed phases, one built by analogy with a form of Cs₄AuBr₃.", "No moments survive from a start with parallel spins.", "The band gap is indirect, from the zone-boundary point k = (0.5, 0.5, 0.5) to the zone-boundary point k = (0.5, 0.5, 0). The least direct gap lies at the zone-boundary point k = (0.5, 0.5, 0). Here k is in the reciprocal axes of the conventional cell."]}, "run_times": {"relaxation_and_ground_state": ["The learned potential PET-MAD, first guess at the structure, which DFT may not use (8 atoms): 18 s on 4 vCPUs (Intel Xeon).", "Our DFT code, r²SCAN+rVV10 single point, 2 runs (8 atoms): 25 s (16 k-points) and 68 s (32 k-points, spin-polarised) on 4 vCPUs (Intel Xeon).", "Our DFT code, r²SCAN+rVV10 relaxation (8 atoms, 32 k-points, 10 steps): 3.5 min on 4 vCPUs (Intel Xeon).", "Our DFT code, r²SCAN+rVV10 relaxation (8 atoms, 120 k-points, 2 steps): 21 s on 16 vCPUs (Intel Xeon).", "Our DFT code, r²SCAN+rVV10 single point with band energies, 2 runs (8 atoms, 32 k-points): 27 s (bands at 10 k-points) and 32 s (bands at 35 k-points) on 4 vCPUs (Intel Xeon).", "Our DFT code, r²SCAN+rVV10+SOC single point with band energies (8 atoms, 16 k-points, bands at 10 k-points): 51 s on 16 vCPUs (Intel Xeon).", "Together these used 44 vCPU-minutes."]}}